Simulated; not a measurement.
{"series": "The (110) films of Nb (bcc), with F on the upper face", "what_changes": "the thickness", "about": "These values are gathered from the members' own records, and the series may have further members that aren't given here. A pair of members is compared in the methods that have both. The methods disagree on it if two put it in opposite orders, each by more than any stated margin, and it's otherwise too close to tell if one is within that margin. Signs are counted likewise. A percentage is null where the mean size is within the margin. Agreement between methods doesn't show that they're right.", "quantities": [{"quantity": "the ballistic conductance per area along [1-1-1], in 1/(fΩ m²)", "methods_and_checks": ["Plane-wave DFT in VASP, for perfect, free-standing cuts through the crystal, relaxed in r²SCAN, and scaled to each other method's lattice. The cover has one atom in every 2 repeats of the bare film, or 6.4 per nm². It's perfectly ordered, so it changes the bands but scatters nothing. Its atoms lie 3.3 Å apart, in rows that are 4.7 Å apart and run at 55° to [1-1-1] and 0° to [001]. Sizes are nominal. The ballistic conductance counts the open channels at 300 K, and isn't a resistivity. It hasn't been checked against measurements."], "members": [{"member": "0.70 nm, of Nb6F", "r²SCAN": 1.02, "PBEsol": 1.09, "RPBE": 1.02}, {"member": "1.17 nm, of Nb10F", "r²SCAN": 1.11, "PBEsol": 1.14, "RPBE": 1.1}], "agreement": {"margin": 0.06, "all methods": {"on_each_member's_sign": {"agree": 2, "disagree": 0}, "on_each_pair's_order": {"agree": 0, "disagree": 0, "too_close_to_tell": 1}}, "PBEsol against r²SCAN": {"on_each_member's_sign": {"agree": 2, "disagree": 0}, "on_each_pair's_order": {"agree": 0, "disagree": 0, "too_close_to_tell": 1}, "mean_difference": 0.05, "mean_absolute_difference_as_percent_of_the_mean_size": 4.7, "mean_absolute_difference_in_changes_between_members_as_percent_of_their_mean_size": 44.4}, "RPBE against r²SCAN": {"on_each_member's_sign": {"agree": 2, "disagree": 0}, "on_each_pair's_order": {"agree": 1, "disagree": 0}, "mean_difference": -0.005, "mean_absolute_difference_as_percent_of_the_mean_size": 0.5, "mean_absolute_difference_in_changes_between_members_as_percent_of_their_mean_size": 11.1}}}, {"quantity": "the ballistic conductance per area along [001], in 1/(fΩ m²)", "methods_and_checks": ["Plane-wave DFT in VASP, for perfect, free-standing cuts through the crystal, relaxed in r²SCAN, and scaled to each other method's lattice. The cover has one atom in every 2 repeats of the bare film, or 6.4 per nm². It's perfectly ordered, so it changes the bands but scatters nothing. Its atoms lie 3.3 Å apart, in rows that are 4.7 Å apart and run at 55° to [1-1-1] and 0° to [001]. Sizes are nominal. The ballistic conductance counts the open channels at 300 K, and isn't a resistivity. It hasn't been checked against measurements."], "members": [{"member": "0.70 nm, of Nb6F", "r²SCAN": 1.29, "PBEsol": 1.36, "RPBE": 1.27}, {"member": "1.17 nm, of Nb10F", "r²SCAN": 1.41, "PBEsol": 1.42, "RPBE": 1.39}], "agreement": {"margin": 0.06, "all methods": {"on_each_member's_sign": {"agree": 2, "disagree": 0}, "on_each_pair's_order": {"agree": 0, "disagree": 0, "too_close_to_tell": 1}}, "PBEsol against r²SCAN": {"on_each_member's_sign": {"agree": 2, "disagree": 0}, "on_each_pair's_order": {"agree": 0, "disagree": 0, "too_close_to_tell": 1}, "mean_difference": 0.04, "mean_absolute_difference_as_percent_of_the_mean_size": 3.0, "mean_absolute_difference_in_changes_between_members_as_percent_of_their_mean_size": 50.0}, "RPBE against r²SCAN": {"on_each_member's_sign": {"agree": 2, "disagree": 0}, "on_each_pair's_order": {"agree": 1, "disagree": 0}, "mean_difference": -0.02, "mean_absolute_difference_as_percent_of_the_mean_size": 1.5, "mean_absolute_difference_in_changes_between_members_as_percent_of_their_mean_size": 0.0}}}, {"quantity": "the adsorption energy over half a molecule, in eV", "methods_and_checks": ["Plane-wave DFT in VASP, for perfect, free-standing cuts through the crystal, relaxed in r²SCAN, and scaled to each other method's lattice. The cover has one atom in every 2 repeats of the bare film, or 6.4 per nm². It's perfectly ordered, so it changes the bands but scatters nothing. Its atoms lie 3.3 Å apart, in rows that are 4.7 Å apart and run at 55° to [1-1-1] and 0° to [001]. Sizes are nominal. The ballistic conductance counts the open channels at 300 K, and isn't a resistivity. It hasn't been checked against measurements."], "members": [{"member": "0.70 nm, of Nb6F", "r²SCAN": -4.99, "PBEsol": -4.68, "RPBE": -4.39}, {"member": "1.17 nm, of Nb10F", "r²SCAN": -4.93, "PBEsol": -4.61, "RPBE": -4.32}], "agreement": {"margin": 0.03, "all methods": {"on_each_member's_sign": {"agree": 2, "disagree": 0}, "on_each_pair's_order": {"agree": 1, "disagree": 0}}, "PBEsol against r²SCAN": {"on_each_member's_sign": {"agree": 2, "disagree": 0}, "on_each_pair's_order": {"agree": 1, "disagree": 0}, "mean_difference": 0.315, "mean_absolute_difference_as_percent_of_the_mean_size": 6.4, "mean_absolute_difference_in_changes_between_members_as_percent_of_their_mean_size": 16.7}, "RPBE against r²SCAN": {"on_each_member's_sign": {"agree": 2, "disagree": 0}, "on_each_pair's_order": {"agree": 1, "disagree": 0}, "mean_difference": 0.605, "mean_absolute_difference_as_percent_of_the_mean_size": 12.2, "mean_absolute_difference_in_changes_between_members_as_percent_of_their_mean_size": 16.7}}}]}